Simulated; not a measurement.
{"formula": "Ag5Si2Te7", "space_group": "C2", "property": "electric field gradients and quadrupole couplings", "method": {"name": "r²SCAN+rVV10", "program": "dft", "known_error": "In our tests on 74 crystals, 83 quadrupole couplings of various elements lay typically 10% from the measured ones, and within 25% four times in five, though small ones can be far off."}, "notes": ["The gradients are for atoms at rest. Vzz is the tensor's principal value of largest size. A site's number counts its element's sites in the structure's order.", "Spin–orbit coupling is left out, which can move the gradients at and beside Te. In our tests it moved some heavy elements' by next to nothing, and Bi's in Bi₂Se₃ by over half.", "At Si, Te1, Te2, Te3 and Te4, a coarser mesh of k-points may change the gradient by up to a quarter, or by 0.04 × 10²¹ V/m² where it is small."], "caution": "The crystal's structure or ground state is in some doubt; see the notes after the results.", "values": {"sites": {"Ag1": {"Vzz_1e21_V_per_m2": 6.62, "asymmetry": 0.02, "Vzz_axis": "at 64° to its shortest bond (to Te)"}, "Ag2": {"Vzz_1e21_V_per_m2": -2.21, "asymmetry": 0.58, "Vzz_axis": "at 30° to its shortest bond (to Te)"}, "Ag3": {"Vzz_1e21_V_per_m2": 1.98, "asymmetry": 0.41, "Vzz_axis": "at 76° to its shortest bond (to Te)"}, "Si": {"Vzz_1e21_V_per_m2": 1.93, "asymmetry": 0.09}, "Te1": {"Vzz_1e21_V_per_m2": -43.8, "asymmetry": 0.58}, "Te2": {"Vzz_1e21_V_per_m2": 38.5, "asymmetry": 0.18}, "Te3": {"Vzz_1e21_V_per_m2": 40.5, "asymmetry": 0.11}, "Te4": {"Vzz_1e21_V_per_m2": 40.3, "asymmetry": 0.22}}}, "structure": {"cell": {"a": 13.633, "b": 6.447, "c": 9.642, "beta": 99.91}, "sites": [["Ag", "2a", 0, 0, 0], ["Ag", "4c", 0.1388, 0.0268, 0.4435], ["Ag", "4c", 0.2072, 0.514, 0.1411], ["Si", "4c", 0.0739, 0.5014, 0.7144], ["Te", "2b", 0, 0.734, 0.5], ["Te", "4c", 0.0608, 0.2747, 0.2201], ["Te", "4c", 0.1413, 0.7517, 0.9075], ["Te", "4c", 0.2162, 0.2948, 0.6525]], "relaxed_in": "r²SCAN+rVV10", "starting_structure": "a guess, made by putting other elements into a known structure and scaling its cell"}, "ground_state": {"method": "r²SCAN+rVV10", "program": "dft", "energy_above_hull_meV_per_atom": 19, "magnetic_order": "none"}, "notes_on_the_results": {"notes": ["By Löwdin's projections, Ag1's d orbitals hold 9.87 electrons, and dxy + dx²−y² − (dxz + dyz)/2 − dz² is −0.02, with z along the axis of Vzz; Ag2's d orbitals hold 9.87 electrons, and dxy + dx²−y² − (dxz + dyz)/2 − dz² is +0.01, with z along the axis of Vzz; Ag3's d orbitals hold 9.87 electrons, and dxy + dx²−y² − (dxz + dyz)/2 − dz² is 0.00, with z along the axis of Vzz. These counts move charge from anions to cations, so they compare only between sites with like neighbours, and to about 0.03 electron. A positive imbalance makes Vzz more positive, but uneven p orbitals, which aren't counted, often outweigh it.", "The remaining notes are on the crystal's structure and ground state.", "The crystal's relaxation moved far from the starting structure."]}, "run_times": {"this_property": ["r²SCAN+rVV10 single point with electric field gradients, 2 runs (14 atoms): 43 s (200 k-points) and 81 s (480 k-points) on 16 vCPUs (Intel Xeon).", "r²SCAN+rVV10 single point (14 atoms, 200 k-points): 80 s on 16 vCPUs (Intel Xeon).", "Together these used 54 vCPU-minutes."]}}